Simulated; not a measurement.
{"material": "Fm-3m NbN(100) on P-4m2 Si₃Ge(112) [diamond structure (110)]", "family": "metals on semiconductors and insulators", "design": {"substrate": "Si3Ge", "film": "NbN", "fit": 1}, "method": "One abrupt interface between two stoichiometric slabs in vacuum, at 0 K, with the film strained to the substrate. Indices are on the axes of each space group's standard setting. Each crystal was relaxed beforehand in r²SCAN+rVV10 in VASP. The learned potential PET-MAD ranked its faces and endings, and with D3 chose the arrangement, and but for magnetic metals and some other magnets set the film's thinning and inner displacements and each slab's far face, which DFT holds as they are. r²SCAN+rVV10 in our DFT code (PAW, 480 eV, dipole correction) relaxed up to 6 Å on each side of the interface, and the same atoms of each slab alone, for up to three pairs of endings. The values are those of the pair with the highest work of separation less the cost of its two cuts, which is the potential's less what the bare slabs gain in DFT. Band edges are those of the unstrained bulk crystals in HSE06, plus any spin–orbit shift from r²SCAN in VASP, lined up by the atoms' potentials in each slab's middle, and followed to the interface along any field there.", "check_against_measurements": {"summary": "The barriers were compared with published measurements on 249 pairs, whatever face was measured and with a pair's two barriers related by its measured gap, and were 0.45 eV off for electrons and 0.53 for holes (root mean square), with the largest misses on wide gaps. Their differences between two substrates under one metal beat predicting none, though for electrons only narrowly without the gaps of over 5 eV, but those between two metals on one substrate didn't: they were 0.44 eV off against 0.38, though 70% of those measured at 0.2 eV or more had the right sign. The works were compared with those of 62 pairs, mostly from liquid drops on ceramics or glass and then raised by 28% (the median by which the solid metals' calculated surface energies exceed their liquids' measured surface tensions), and were 0.76 J/m² too high on average, most of all on nitrides, SiC and diamond, and their differences were worse than predicting none (1.04 against 0.54 J/m²). The dipole is unchecked. Where two metals' barriers were calculated to differ by 0.65 eV or more, the measured difference was typically a third of that, so a ranking of metals is the calculation's, and may not hold in real contacts. The 25 electron barriers that were calculated at 0.6 eV or less, with 1.5 eV or more for holes, were 0.5 eV too low on average. About a fifth of the library was added after this comparison: most of its magnets, ordered alloys and semimetals, every crystal of over 24 atoms, and those with Pr, Nd or a noble gas. Eleven electron barriers with those metals, seven of them Cr's, were then 0.77 eV off, or 0.43 without Cr on BN, which was 2.2 eV too low. Three more were stopped unfinished.", "properties": {"electron barrier": {"bar": "missed, with an error in a change of substrate of 0.63 eV, against a bar of 0.40 and 1.31 for predicting no change", "least_change_taken_as_resolved": "0.65 eV"}, "hole barrier": {"bar": "missed, with an error in a change of substrate of 0.80 eV, against a bar of 0.40 and 1.71 for predicting no change", "least_change_taken_as_resolved": "0.8 eV"}}, "failed": {"a barrier's change between two metals on one substrate": "an error of 0.44 eV, against a bar of 0.40 and 0.38 for predicting no change", "work of separation": "an error in a change of 1.04 J/m², against a bar of 0.45 and 0.54 for predicting no change"}}, "known_limit": "Against measurements of liquid metals on crystals with a gap, this method's works of separation did worse than predicting no change. They are those of ideal, clean faces, and can be many times the measured ones, above all on diamond, SiC and nitrides.", "warnings": ["Si₃Ge is a small ordered cell, which stands for a crystal whose mixed atoms are usually disordered. Its gap and band edges may differ from a random one's by a few tenths of an eV.", "Nothing tests how far the two crystals would react in time, or whether this interface could be grown. Other faces, endings or oxygen contents can give very different values."], "caution": "Some of these results are doubtful; see the notes after them.", "substrate": {"formula": "Si3Ge", "space_group": "P-4m2", "lattice_lengths_A": [3.868, 3.868, 5.496], "face": "(112)", "cells_in_the_ending": 1, "outer_planes_before_relaxing": "Si₃Ge, Si₃Ge at 2.0 Å", "on_the_relaxed_bare_face": "each element's outermost atom lies at a depth of 0.0 Å for Ge and 0.2 Å for Si", "hse06_gap_eV": 0.82, "r2scan_rvv10_gap_without_spin_orbit_coupling_eV": 0.47, "spin_orbit_coupling_included": true, "bare_ionisation_energy_eV": 5.29, "bare_electron_affinity_eV": 4.47}, "film": {"formula": "NbN", "space_group": "Fm-3m", "lattice_lengths_A": [4.404, 4.404, 4.404], "face": "(100)", "cells_in_the_ending": 1, "outer_planes_before_relaxing": "NbN, NbN at 2.2 Å", "on_the_relaxed_bare_face": "each element's outermost atom lies at a depth of 0.0 Å for N and 0.4 Å for Nb", "note": "The lattice lengths are the unstrained crystal's, and the bare levels the strained film's.", "bare_work_function_eV": 3.23}, "fit": "9 cells of NbN(100) on 2 of Si₃Ge(112), with [02-1] along [20-1], in 84.8 Å² and 212 atoms; the film is strained by +1.6% and −4.3% in the plane and +0.8% along its normal", "values": {"electron_barrier_eV": 0.82, "hole_barrier_eV": 0.0, "work_of_separation_J_per_m2": 1.9, "shortest_distance_across_A": 2.61, "interface_dipole_eV": -2.06}, "standard_errors": {"electron_barrier_eV": 0.2, "hole_barrier_eV": 0.2, "interface_dipole_eV": 0.2}, "definitions": {"electron_barrier_eV": "The substrate's conduction edge less the Fermi level.", "hole_barrier_eV": "The Fermi level less the substrate's valence edge.", "work_of_separation_J_per_m2": "The energy to part the interface into two relaxed slabs, with the film still strained.", "shortest_distance_across_A": "The shortest distance between an atom of the substrate and one of the film.", "interface_dipole_eV": "How far joining raises the film's levels against the substrate's, from where a common vacuum level puts them.", "standard_errors": "Rough allowances for tied endings, a field in a slab, charge in r²SCAN's bands or a semimetal's gap on the k-mesh. They aren't statistical, and leave out the method's own error."}, "search": ["the learned potential PET-MAD, with D3's dispersion, relaxed 32 placings, and has a work of separation of 1.80 J/m² for this one", "Si₃Ge ends, before relaxing and in one cell of its face, in Si₃Ge, Si₃Ge at 2.0 Å", "NbN ends, before relaxing and in one cell of its face, in NbN, NbN at 2.2 Å", "Si₃Ge's indices are on its ordered cell's axes, and its (112) is the (110) face of its parent diamond structure", "the far face of Si₃Ge, away from the interface, is capped with hydrogen, which the count of atoms includes"], "other_endings": [], "bonding": "shortest distance across 2.61 Å (Nb–Si, the film's atom first); contacts within 1.17 times their covalent radii and 0.7 Å of both atoms' shortest: Nb–Si 9.4 per nm² at 2.61–3.01 Å, Nb–Ge 2.4 per nm² at 2.65–2.71 Å", "structure": {"cell_A": [[5.47, 7.754, 0.0], [-5.47, 7.754, 0.0], [0.0, 0.0, 50.4]], "symbols": "Si Ge Si Si Si Ge Si Si Si Ge Si Si Si Ge Si Si Si Ge Si Si Si Ge Si Si Si Ge Si Si Si Ge Si Si Si Ge Si Si Si Ge Si Si Si Ge Si Si Si Ge Si Si H H H H Si Ge Si Si Si Ge Si Si Si Ge Si Si Si Ge Si Si Si Ge Si Si Si Ge Si Si Si Ge Si Si Si Ge Si Si Si Ge Si Si Si Ge Si Si Si Ge Si Si Si Ge Si Si H H H H Nb N Nb N Nb N Nb N Nb N Nb N Nb N Nb N Nb N Nb N Nb N Nb N Nb N Nb N Nb N Nb N Nb N Nb N Nb N Nb N Nb N Nb N Nb N Nb N Nb N Nb N Nb N Nb N Nb N Nb N Nb N Nb N Nb N Nb N Nb N Nb N Nb N Nb N Nb N Nb N Nb N Nb N Nb N Nb N Nb N Nb N Nb N Nb N Nb N Nb N Nb N Nb N Nb N Nb N", "substrate_atoms": 104, "positions_from_the_learned_potential_A": [[1.41, 3.8, 8.24], [2.72, 5.78, 8.26], [-2.75, 9.62, 8.27], [1.35, 7.72, 8.28], [-1.36, 9.61, 10.16], [0.01, 3.82, 10.17], [-0.0, 7.69, 10.19], [-1.37, 13.53, 10.2], [1.37, 7.66, 12.09], [-2.74, 9.63, 12.11], [2.74, 5.75, 12.12], [1.37, 3.84, 12.14], [-1.37, 13.48, 14.03], [0.0, 7.68, 14.05], [0.0, 3.8, 14.05], [-1.37, 9.64, 14.07], [1.37, 3.79, 15.97], [2.74, 5.75, 15.99], [-2.74, 9.63, 15.99], [1.37, 7.71, 16.01], [-1.37, 9.62, 17.91], [-0.0, 3.82, 17.93], [0.0, 7.7, 17.93], [-1.37, 13.54, 17.95], [1.37, 7.69, 19.85], [-2.74, 9.65, 19.86], [2.74, 5.77, 19.86], [1.37, 3.85, 19.88], [-1.37, 13.51, 21.78], [0.0, 7.72, 21.8], [0.0, 3.84, 21.8], [-1.37, 9.68, 21.82], [1.37, 3.83, 23.72], [2.74, 5.79, 23.74], [-2.74, 9.67, 23.74], [1.37, 7.75, 23.76], [-1.36, 9.64, 25.65], [-0.0, 3.84, 25.69], [0.01, 7.73, 25.69], [4.09, 5.8, 25.71], [1.36, 7.68, 27.64], [-2.77, 9.65, 27.58], [2.74, 5.79, 27.64], [1.38, 3.87, 27.65], [-1.31, 13.57, 29.49], [-5.29, 7.72, 29.55], [0.08, 3.96, 29.6], [-1.46, 9.68, 29.53], [0.53, 3.8, 7.03], [3.62, 5.8, 7.02], [-1.89, 9.59, 7.05], [0.48, 7.72, 7.06], [1.41, 11.55, 8.24], [-2.75, 5.78, 8.26], [2.72, 9.62, 8.27], [-4.12, 7.72, 8.28], [4.11, 9.61, 10.16], [0.01, 11.57, 10.17], [-0.0, 15.44, 10.19], [-1.37, 5.77, 10.2], [-4.1, 7.66, 12.09], [2.73, 9.63, 12.11], [-2.73, 5.75, 12.12], [1.37, 11.59, 12.14], [-1.37, 5.72, 14.03], [0.0, 15.44, 14.05], [-0.0, 11.56, 14.05], [4.1, 9.64, 14.07], [1.37, 11.55, 15.97], [-2.74, 5.75, 15.99], [2.74, 9.63, 15.99], [-4.1, 7.71, 16.01], [4.1, 9.62, 17.91], [0.0, 11.58, 17.93], [0.0, 15.45, 17.93], [-1.37, 5.78, 17.95], [-4.1, 7.69, 19.85], [2.74, 9.65, 19.86], [-2.74, 5.77, 19.86], [1.37, 11.61, 19.88], [-1.37, 5.76, 21.78], [0.0, 15.47, 21.8], [0.0, 11.6, 21.8], [4.1, 9.68, 21.82], [1.37, 11.58, 23.72], [-2.74, 5.79, 23.74], [2.74, 9.67, 23.74], [-4.1, 7.75, 23.76], [4.09, 9.63, 25.67], [0.01, 11.6, 25.69], [-0.01, 15.47, 25.66], [-1.35, 5.81, 25.7], [-4.08, 7.68, 27.53], [2.72, 9.66, 27.66], [-2.73, 5.78, 27.6], [1.37, 11.62, 27.66], [-1.55, 5.67, 29.62], [-0.12, 7.69, 29.49], [-0.05, 11.57, 29.49], [-1.19, 1.93, 29.48], [0.53, 11.55, 7.03], [-1.85, 5.8, 7.02], [3.58, 9.59, 7.05], [-4.99, 7.72, 7.06], [0.11, 9.02, 43.1], [-2.02, 9.45, 43.38], [-2.03, 9.45, 41.17], [0.09, 9.02, 40.97], [0.1, 9.02, 38.8], [-2.03, 9.45, 38.8], [-2.19, 9.65, 36.69], [-0.08, 9.29, 36.54], [-0.05, 9.11, 34.27], [-2.14, 9.56, 34.46], [-2.13, 9.61, 32.17], [0.01, 9.25, 32.13], [2.54, 10.74, 43.1], [0.41, 11.18, 43.38], [0.4, 11.18, 41.17], [2.53, 10.75, 40.97], [2.53, 10.75, 38.8], [0.4, 11.18, 38.8], [0.29, 11.41, 36.68], [2.4, 10.87, 36.5], [2.44, 10.93, 34.2], [0.27, 11.32, 34.44], [0.35, 11.38, 32.16], [2.44, 10.91, 32.01], [-0.5, 4.71, 43.1], [-2.63, 5.14, 43.38], [-2.64, 5.15, 41.17], [-0.51, 4.71, 40.97], [-0.51, 4.72, 38.8], [-2.64, 5.15, 38.8], [-2.84, 5.28, 36.68], [-0.7, 5.02, 36.64], [-0.65, 4.75, 34.46], [-2.74, 5.3, 34.43], [-2.71, 5.32, 32.17], [-0.62, 4.88, 32.34], [1.93, 6.44, 43.1], [-0.2, 6.87, 43.38], [-0.21, 6.87, 41.17], [1.92, 6.44, 40.97], [1.92, 6.44, 38.8], [-0.21, 6.87, 38.8], [-0.3, 7.15, 36.67], [1.79, 6.56, 36.51], [1.86, 6.62, 34.21], [-0.31, 6.95, 34.42], [-0.26, 7.1, 32.15], [1.82, 6.53, 32.04], [4.36, 8.16, 43.1], [2.24, 8.59, 43.38], [2.22, 8.59, 41.17], [4.35, 8.16, 40.97], [4.35, 8.16, 38.8], [2.22, 8.59, 38.8], [2.01, 8.73, 36.68], [4.17, 8.45, 36.58], [4.18, 8.19, 34.34], [2.08, 8.79, 34.42], [2.1, 8.72, 32.23], [4.23, 8.27, 32.21], [1.32, 2.13, 43.1], [-0.8, 2.56, 43.38], [-0.82, 2.56, 41.17], [1.31, 2.13, 40.97], [1.31, 2.13, 38.8], [-0.82, 2.56, 38.8], [-0.91, 2.83, 36.62], [1.17, 2.27, 36.5], [1.25, 2.31, 34.2], [-0.91, 2.6, 34.33], [-0.92, 2.7, 32.01], [1.21, 2.21, 32.03], [-1.72, 11.61, 43.1], [1.63, 4.28, 43.38], [1.62, 4.28, 41.17], [-1.73, 11.61, 40.97], [-1.73, 11.61, 38.8], [1.62, 4.28, 38.8], [1.4, 4.41, 36.65], [-1.89, 11.82, 36.55], [-1.89, 11.7, 34.25], [1.49, 4.48, 34.4], [1.45, 4.34, 32.17], [-1.84, 11.74, 32.08], [0.72, 13.33, 43.1], [4.06, 6.01, 43.38], [4.05, 6.01, 41.17], [0.7, 13.33, 40.97], [0.7, 13.33, 38.8], [4.05, 6.01, 38.8], [3.94, 6.26, 36.65], [0.55, 13.53, 36.5], [0.64, 13.48, 34.21], [3.97, 6.05, 34.43], [3.9, 6.11, 32.16], [0.61, 13.48, 32.03], [-2.32, 7.3, 43.1], [-4.45, 7.73, 43.38], [-4.46, 7.73, 41.17], [-2.34, 7.3, 40.97], [-2.34, 7.3, 38.8], [-4.46, 7.73, 38.8], [-4.64, 7.9, 36.68], [-2.48, 7.46, 36.53], [-2.47, 7.45, 34.23], [-4.61, 7.91, 34.44], [-4.56, 7.84, 32.18], [-2.42, 7.47, 32.06]], "relaxed_positions_A": [[1.41, 3.8, 8.24], [2.72, 5.78, 8.26], [-2.75, 9.62, 8.27], [1.35, 7.72, 8.28], [-1.36, 9.61, 10.16], [0.01, 3.82, 10.17], [-0.0, 7.69, 10.19], [-1.37, 13.53, 10.2], [1.37, 7.66, 12.09], [-2.74, 9.63, 12.11], [2.74, 5.75, 12.12], [1.37, 3.84, 12.14], [-1.37, 13.48, 14.03], [0.0, 7.68, 14.05], [0.0, 3.8, 14.05], [-1.37, 9.64, 14.07], [1.37, 3.79, 15.97], [2.74, 5.75, 15.99], [-2.74, 9.63, 15.99], [1.37, 7.71, 16.01], [-1.37, 9.62, 17.91], [0.0, 3.82, 17.93], [0.0, 7.7, 17.93], [-1.37, 13.54, 17.95], [1.37, 7.69, 19.85], [-2.74, 9.65, 19.86], [2.74, 5.77, 19.86], [1.37, 3.85, 19.88], [-1.37, 13.51, 21.78], [0.0, 7.72, 21.8], [0.0, 3.84, 21.8], [-1.37, 9.68, 21.82], [1.37, 3.83, 23.72], [2.74, 5.79, 23.74], [-2.74, 9.67, 23.74], [1.37, 7.75, 23.76], [-1.36, 9.66, 25.65], [-0.01, 3.84, 25.68], [-0.0, 7.74, 25.68], [4.09, 5.8, 25.7], [1.36, 7.69, 27.61], [-2.76, 9.66, 27.57], [2.72, 5.79, 27.62], [1.36, 3.86, 27.63], [-1.34, 13.56, 29.47], [-5.32, 7.7, 29.51], [0.08, 3.96, 29.61], [-1.49, 9.72, 29.56], [0.53, 3.8, 7.03], [3.62, 5.8, 7.02], [-1.89, 9.59, 7.05], [0.48, 7.72, 7.06], [1.41, 11.55, 8.24], [-2.75, 5.78, 8.26], [2.72, 9.62, 8.27], [-4.12, 7.72, 8.28], [4.11, 9.61, 10.16], [0.01, 11.57, 10.17], [-0.0, 15.44, 10.19], [-1.37, 5.77, 10.2], [-4.1, 7.66, 12.09], [2.73, 9.63, 12.11], [-2.73, 5.75, 12.12], [1.37, 11.59, 12.14], [-1.37, 5.72, 14.03], [0.0, 15.44, 14.05], [0.0, 11.56, 14.05], [4.1, 9.64, 14.07], [1.37, 11.55, 15.97], [-2.74, 5.75, 15.99], [2.74, 9.63, 15.99], [-4.1, 7.71, 16.01], [4.1, 9.62, 17.91], [0.0, 11.58, 17.93], [0.0, 15.45, 17.93], [-1.37, 5.78, 17.95], [-4.1, 7.69, 19.85], [2.74, 9.65, 19.86], [-2.74, 5.77, 19.86], [1.37, 11.61, 19.88], [-1.37, 5.76, 21.78], [0.0, 15.47, 21.8], [0.0, 11.6, 21.8], [4.1, 9.68, 21.82], [1.37, 11.58, 23.72], [-2.74, 5.79, 23.74], [2.74, 9.67, 23.74], [-4.1, 7.75, 23.76], [4.09, 9.63, 25.67], [0.01, 11.61, 25.69], [-0.02, 15.47, 25.66], [-1.35, 5.81, 25.7], [-4.07, 7.69, 27.52], [2.72, 9.67, 27.65], [-2.72, 5.79, 27.62], [1.38, 11.63, 27.66], [-1.51, 5.68, 29.65], [-0.1, 7.78, 29.49], [-0.05, 11.58, 29.5], [-1.21, 1.89, 29.47], [0.53, 11.55, 7.03], [-1.85, 5.8, 7.02], [3.58, 9.59, 7.05], [-4.99, 7.72, 7.06], [-0.04, 9.19, 43.12], [-2.17, 9.62, 43.4], [-2.18, 9.62, 41.19], [-0.06, 9.19, 40.99], [-0.06, 9.19, 38.82], [-2.18, 9.62, 38.82], [-2.29, 9.61, 36.72], [-0.15, 9.33, 36.65], [-0.06, 9.15, 34.42], [-2.16, 9.56, 34.5], [-2.19, 9.61, 32.16], [-0.05, 9.21, 32.32], [2.39, 10.92, 43.12], [0.26, 11.35, 43.4], [0.25, 11.35, 41.19], [2.37, 10.92, 40.99], [2.37, 10.92, 38.82], [0.25, 11.35, 38.82], [0.34, 11.41, 36.67], [2.43, 10.82, 36.57], [2.48, 11.02, 34.28], [0.27, 11.28, 34.45], [0.4, 11.45, 32.15], [2.44, 10.84, 32.12], [-0.65, 4.88, 43.12], [-2.78, 5.31, 43.4], [-2.79, 5.32, 41.19], [-0.67, 4.89, 40.99], [-0.66, 4.89, 38.82], [-2.79, 5.32, 38.82], [-2.84, 5.28, 36.69], [-0.7, 5.0, 36.68], [-0.73, 4.78, 34.5], [-2.78, 5.42, 34.44], [-2.76, 5.31, 32.13], [-0.64, 4.84, 32.39], [1.78, 6.61, 43.12], [-0.35, 7.04, 43.4], [-0.36, 7.04, 41.19], [1.77, 6.61, 40.99], [1.77, 6.61, 38.82], [-0.36, 7.04, 38.82], [-0.23, 7.16, 36.61], [1.8, 6.46, 36.52], [1.86, 6.63, 34.21], [-0.33, 6.98, 34.35], [-0.23, 7.02, 32.03], [1.78, 6.45, 31.98], [4.21, 8.33, 43.12], [2.08, 8.76, 43.4], [2.07, 8.76, 41.19], [4.2, 8.33, 40.99], [4.2, 8.33, 38.82], [2.07, 8.76, 38.82], [1.96, 8.67, 36.62], [4.16, 8.37, 36.65], [4.11, 8.15, 34.42], [2.07, 8.86, 34.39], [2.04, 8.63, 32.24], [4.21, 8.24, 32.3], [1.17, 2.3, 43.12], [-0.96, 2.73, 43.4], [-0.97, 2.73, 41.19], [1.16, 2.3, 40.99], [1.16, 2.3, 38.82], [-0.97, 2.73, 38.82], [-0.88, 2.78, 36.57], [1.13, 2.15, 36.46], [1.23, 2.27, 34.12], [-0.91, 2.59, 34.29], [-0.93, 2.68, 31.95], [1.17, 2.13, 31.92], [-1.87, 11.78, 43.12], [1.48, 4.45, 43.4], [1.46, 4.46, 41.19], [-1.88, 11.78, 40.99], [-1.88, 11.78, 38.82], [1.46, 4.46, 38.82], [1.39, 4.3, 36.65], [-1.88, 11.75, 36.59], [-1.92, 11.64, 34.3], [1.46, 4.46, 34.38], [1.39, 4.23, 32.06], [-1.86, 11.73, 32.15], [0.56, 13.5, 43.12], [3.91, 6.18, 43.4], [3.89, 6.18, 41.19], [0.55, 13.5, 40.99], [0.55, 13.5, 38.82], [3.89, 6.18, 38.82], [3.9, 6.18, 36.63], [0.53, 13.48, 36.48], [0.6, 13.42, 34.15], [3.97, 6.01, 34.39], [3.79, 6.08, 32.09], [0.53, 13.51, 31.97], [-2.48, 7.47, 43.12], [-4.6, 7.9, 43.4], [-4.61, 7.9, 41.19], [-2.49, 7.47, 40.99], [-2.49, 7.47, 38.82], [-4.62, 7.9, 38.82], [-4.62, 7.78, 36.67], [-2.44, 7.44, 36.57], [-2.5, 7.51, 34.22], [-4.65, 7.85, 34.43], [-4.58, 7.79, 32.11], [-2.41, 7.45, 32.07]], "largest_force_eV_per_A": 0.104}, "notes_on_the_results": {"warnings": ["Alone, the slab of Si₃Ge has states deep in its gap, as a face that isn't fully reconstructed does. Its bare levels, the dipole and the work may therefore be far from a real surface's, and so may the line-up where the crystals hardly bond.", "The Fermi level has reached r²SCAN's own valence band, whose carriers hold it back, so the barriers are less sure. The edges are read just behind the relaxed atoms."]}, "run_times": ["structure search with the learned potential PET-MAD and D3 (212 atoms): 508 s on 16 vCPUs (AMD EPYC).", "r²SCAN+rVV10 potentials and edges of a bulk crystal in our DFT code (4 atoms): 4 s on 16 vCPUs (AMD EPYC).", "HSE06 band edges of a bulk crystal in our DFT code (4 atoms): 7 s on 16 vCPUs (AMD EPYC).", "r²SCAN+rVV10 relaxation of a slab in our DFT code, 4 runs (104 to 212 atoms): 224 to 1,756 s each on 16 vCPUs (Intel Xeon).", "r²SCAN+rVV10 single point of a slab in our DFT code (212 atoms): 263 s on 60 vCPUs (AMD EPYC).", "r²SCAN+rVV10 single point of a slab in our DFT code, 2 runs (104 to 108 atoms): 81 to 110 s each on 16 vCPUs (AMD EPYC)."]}